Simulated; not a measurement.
{"reaction": "MoOCl3 + SiH2Cl2 → MoO(SiHCl2)Cl2 + HCl", "what": "Silylation in the gas: the SiHCl2 of SiH2Cl2 takes the place of Cl on Mo, and that leaves with its H.", "about": "One reaction of two uncharged molecules in the gas. The first is a precursor for atomic layer or chemical vapour deposition, a fragment of one or the product of its earlier exchanges, and the other a co-reactant, etchant, by-product or radical that it may meet. Such reactions run where doses overlap, and are only analogues of those on a surface. The reaction was listed by rule, so the same pair may react faster in another way, and its molecules may never have been made. Each is taken as a monomer, though some, such as BH3 and many of Al's, dimerise. Formulas show which atoms are joined, and no multiple bonds.", "method": {"program": "PySCF 2.15.1, in Gaussian basis sets with density fitting. Elements beyond Kr have scalar-relativistic core potentials, and lighter ones no relativity.", "search": "The learned potential OrbMol-v2 searched each molecule's shapes, conformers and spins. It sought the path from random guesses with the bonds half made, and by drawing the free molecules together, and followed each saddle down on both sides. Isomers of one complex are taken to interconvert freely.", "structures": "The lowest few forms of each molecule and the lowest path's saddles were relaxed in ωB97X-D3(BJ), in def2-TZVP with def2-SVP on C and H. So were that path's intermediates, and the reactants' complex and the deepest one where the potential binds them by over 34 kJ/mol, in one whole spin. That functional also gave the harmonic vibrations (by finite differences), the dipoles, the Mayer bond orders and the Hirshfeld charges, whose free atoms are spherical, spin-restricted Hartree–Fock ones.", "energies": "Single points on those structures in def2-TZVPD, with no counterpoise correction. ωB97M-V is the main method, and each molecule has the spin that is lowest in it. Open shells are unrestricted, and so is a singlet saddle, pair's complex or molecule with a partly filled d shell, where ωB97X-D3(BJ) finds that lower. Those states were tested for stability only in that functional, from which the others start. The d⁰ molecules of Cr, Ru and Os were tested too, unless a doubt says otherwise, but are taken as open shells only where all four functionals prefer that by 8 kJ/mol or more, since exact exchange favours it. Other singlet molecules are restricted and untested. r²SCAN has no exact exchange, and usually puts barriers too low. Spin–orbit coupling is left out, but for the levels of free O, OH and halogen atoms, which are from separate first-order PBE0 runs in our DFT code.", "CCSD(T)": "On restricted Hartree–Fock orbitals with a frozen core, in def2-TZVPP, plus MP2's change on going to def2-QZVPP. It isn't extrapolated to a complete basis. Transition metals' outer s and p shells, and the d shells of Ga to Br and In to I, are correlated in these valence bases with no counterpoise correction, which overbinds their saddles and complexes (by up to 26 kJ/mol, or 39%, in a few tests in MP2).", "thermal_terms": "Ideal gases at 1 bar, of rigid rotors with unscaled harmonic vibrations, each in one conformer. The entropy of modes under about 100 cm⁻¹ is damped by Grimme's formula. All the methods share these terms.", "rates": "Transition-state theory from the free reactants over each saddle, with Eckart's tunnelling. That is in series with their meeting, as hard spheres 5 Å across, and with the products' parting, by detailed balance with such a meeting (or for a single product, with its falling apart at kT/h). They're forward rates, in the limit of high pressure, with any complex in a steady state. An error of 10 kJ/mol changes one eightfold at 300 °C. The shared entropies' error can be tenfold too, and isn't in the spread."}, "known_errors": ["Against measurements on small molecules, ωB97M-V missed three of our five marks. Its reaction enthalpies are off by 7 kJ/mol on average (8%) in 27 cases with no transition metal, which passed, and by 20 (24%) in 14 with one, which missed. Its 16 rates of abstraction are off threefold on average, which passed. Its 12 other rates are off twentyfold, and their changes between like cases by 106%, which missed. The worst are its only two of transition metals: Ti(NMe2)4 with NH3 is ten million times too slow, for no known reason, and Fe(CO)4 with H2, which changes spin, 20,000 times too fast. Its 20 activation energies are off by 7 kJ/mol (42%), which missed. In that order CCSD(T), which lacks that Ti case, is off by 6%, 16%, elevenfold, eightfold and 21%. Four more cases have no calculated rate. Nearly all the rates are of silanes and germanes, and none is of Mo, W, Ru, Rh or Ir, nor of an exchange between centres, a silylation, an addition to an oxo or a transfer of O.", "In 47 random cases with a rate, most of them small, a separate search from other random starts gave one over ten times higher in 1 (2%), by 300,000 times, and over ten times lower in 2.", "DFT refines only the potential's lowest saddle for a stage, unless that fails. "], "molecules": {"MoOCl3": {"spin": "doublet", "reacting_bonds": ["Mo–Cl 2.24 Å, order 1.09"], "charges_e": ["Mo +0.76"], "dipole_D": 0.93, "symmetry_number": 1}, "SiH2Cl2": {"spin": "singlet", "reacting_bonds": ["H–Si 1.47 Å, order 0.94"], "dipole_D": 1.23, "symmetry_number": 2}, "MoO(SiHCl2)Cl2": {"spin": "doublet", "reacting_bonds": ["Mo–Si 2.48 Å, order 0.96"], "charges_e": ["Mo +0.63"], "dipole_D": 1.04, "symmetry_number": 1}, "HCl": {"spin": "singlet", "reacting_bonds": ["H–Cl 1.28 Å, order 0.99"], "dipole_D": 1.26, "symmetry_number": 1}}, "reaction_enthalpy_at_298_K_kJ_mol": {"ωB97M-V": 55.0, "PW6B95-D3(BJ)": 58.1, "PBE0-D3(BJ)": 52.9, "r²SCAN-D4": 68.2, "CCSD(T)": 54.4, "range": "15.3 kJ/mol, 27% of their mean size", "signs": "agree"}, "of_which_zero_point_kJ_mol": -5.0, "reaction_entropy_at_298_K_J_mol_K": -22.1, "ωB97M-V_reaction_free_energy_at_1_bar_kJ_mol": {"100 °C": 63.9, "200 °C": 66.9, "300 °C": 69.9, "400 °C": 72.9}, "paths": [{"whole_spin": "doublet", "tries": 192, "path": "The lowest found. A lower one may exist.", "stages": [{"saddle_between": "the reactants' complex and the products' complex, by descents in DFT", "imaginary_mode_cm-1": "707i", "enthalpy_over_the_free_reactants_at_298_K_kJ_mol": {"ωB97M-V": 112.9, "PW6B95-D3(BJ)": 105.4, "PBE0-D3(BJ)": 89.8, "r²SCAN-D4": 98.9, "CCSD(T)": 109.0, "range": "23.1 kJ/mol, 22% of their mean size", "signs": "agree"}, "of_which_zero_point_kJ_mol": -4.7, "entropy_at_298_K_J_mol_K": -178.8, "parting": ["Mo–Cl 2.47 Å, order 0.65", "H–Si 1.97 Å, order 0.15"], "forming": ["Mo–Si 2.65 Å, order 0.72", "H–Cl 1.47 Å, order 0.52"], "other_bonds_between_the_two": ["Mo–H 1.94 Å, order 0.21"], "charge_on_the_first_reactants_atoms_e": -0.02, "spin_on_them": 0.98, "structure_Å": "Mo 0.00 0.00 0.00; Cl -1.00 -0.37 2.03; Cl 1.76 -1.38 0.47; Cl -2.26 0.13 -0.98; O 0.64 1.49 -0.23; Cl -0.26 -0.62 -3.98; Si 0.61 -1.28 -2.24; H -1.02 -0.35 -1.62; H 2.06 -1.15 -2.42; Cl 0.01 -3.21 -1.95"}], "lowest_complexes_found": [{"what": "the products' complex", "enthalpy_over_the_free_reactants_at_298_K_kJ_mol": {"ωB97M-V": 32.9, "PW6B95-D3(BJ)": 40.2, "PBE0-D3(BJ)": 32.8, "r²SCAN-D4": 51.4, "range": "18.6 kJ/mol, 47% of their mean size", "signs": "agree"}, "entropy_at_298_K_J_mol_K": -155.7, "parting": ["Mo–Cl 2.74 Å, order 0.32", "H–Si 5.28 Å, order 0.00"], "forming": ["Mo–Si 2.49 Å, order 0.91", "H–Cl 1.29 Å, order 0.93"], "charge_on_the_first_reactants_atoms_e": -0.06, "spin_on_them": 0.98}]}], "rates": {"°C": [100, 200, 300, 400], "log10_rate_constant_cm3_per_molecule_and_s": {"ωB97M-V": [-31.5, -28.0, -25.7, -24.1], "PW6B95-D3(BJ)": [-30.4, -27.2, -25.1, -23.5], "PBE0-D3(BJ)": [-28.2, -25.5, -23.6, -22.3], "r²SCAN-D4": [-29.5, -26.5, -24.5, -23.0], "CCSD(T)": [-30.9, -27.6, -25.4, -23.8], "range": [3.3, 2.5, 2.1, 1.8]}, "ωB97M-V_log10_chance_per_collision": [-21.9, -18.5, -16.3, -14.7], "ωB97M-V_limited_at_300_°C_by": "a saddle", "ωB97M-V_tunnelling_factor_at_the_highest_saddle": [1.4, 1.2, 1.2, 1.1]}, "run_times": ["search over shapes, conformers and spins, with the learned potential OrbMol-v2, 4 runs (2 to 8 atoms): 10 to 23 s each on 4 vCPUs (AMD EPYC, Intel Xeon).", "ωB97X-D3(BJ) relaxations and vibrations, and single points in four functionals, in PySCF, 2 runs (5 to 8 atoms): 859 to 3,283 s each on 16 vCPUs (AMD EPYC).", "ωB97X-D3(BJ) relaxations and vibrations, and single points in four functionals, in PySCF, 2 runs (2 to 5 atoms): 8 to 66 s each on 4 vCPUs (AMD EPYC).", "search for a reaction's path, with the learned potential OrbMol-v2, 2 runs (10 atoms): 265 to 314 s each on 16 vCPUs (AMD EPYC, Intel Xeon).", "ωB97X-D3(BJ) saddle search and vibrations, and single points in four functionals, in PySCF (10 atoms): 4,095 s on 16 vCPUs (AMD EPYC).", "ωB97X-D3(BJ) relaxation of a complex, its vibrations, and single points in four functionals, in PySCF (10 atoms): 1,626 s on 16 vCPUs (AMD EPYC).", "CCSD(T) in a triple-zeta basis, and MP2 in that and a quadruple-zeta one, in PySCF, 2 runs (8 to 10 atoms): 6,109 to 16,746 s each on 32 vCPUs (AMD EPYC).", "CCSD(T) in a triple-zeta basis, and MP2 in that and a quadruple-zeta one, in PySCF (5 atoms): 1,049 s on 16 vCPUs (AMD EPYC).", "CCSD(T) in a triple-zeta basis, and MP2 in that and a quadruple-zeta one, in PySCF, 2 runs (2 to 5 atoms): 4 to 63 s each on 4 vCPUs (AMD EPYC)."]}